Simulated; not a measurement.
{"series": "Tensile strength of grain boundaries in Cu (fcc): the misorientation of the (114) twin, on other planes through [1-10]", "what_changes": "the plane's inclination to (114)", "about": "These values are gathered from the members' own records, and the series may have further members that aren't given here. A pair of members is compared in the methods that have both. The methods disagree on it if two put it in opposite orders, each by more than any stated margin, and it's otherwise too close to tell if one is within that margin. Signs are counted likewise. A percentage is null where the mean size is within the margin. Agreement between methods doesn't show that they're right.", "quantities": [{"quantity": "the ideal tensile strength, in GPa", "methods_and_checks": ["Plane-wave PAW DFT in VASP 6.6.1 (our patched build, which its runs name), at 0 K, without vibrations or spin–orbit coupling. A periodic bicrystal is stretched along its boundaries' normal, with its width held at the bulk's and no shear strain, and its atoms are relaxed at each step. The strength is the highest normal stress on that path. r²SCAN, PBEsol and RPBE each have a path of their own, on their own lattice and with their own random shaking. The cell is too small for a crack or a dislocation to start locally, so this is an ideal strength, far above a real one. In our tests, other shaking and a finer k-mesh changed 15 strengths of six boundaries by a median 2%, but one by over 10% (Cu with Bi), and moved Cu's stresses before the peak by up to 9% of its strength, and Al's by about 5%. Merely rerunning an Ir boundary that rearranges changed its strength by up to 12%. Doubling the cell's narrow side lowered the strength of Mo's Σ5 (310) by 11%, and made the Σ3 (111) of Mo and W give way sooner too, but didn't change that of NiAl's Σ5 (310). A second code, our DFT code, with the unstretched cell's height and shear relaxed, gave seven r²SCAN strengths from 5% lower to 0.5% higher. Ideal strengths of grain boundaries have no lab check, as real ones fail from flaws at far lower stresses."], "members": [{"member": "0°, Σ9 (114)[1-10] symmetric tilt boundary", "note": "Of its clean, unstrained form in our DFT code: few or none of the search's random starts led straight to this form, so a lower one may well exist. Of its clean, unstrained form in our DFT code: the grains are distorted even in their middles (an atom's neighbours lie up to 0.14 Å from their places), so the two boundaries interact. In r²SCAN, the boundary left its starting form before its highest stress, as neighbours slid by over 1 Å, so that is a rearranged structure's. In PBEsol and RPBE, the boundary gave way in part before its highest stress, so that is a rearranged structure's, and may depend much on the steps and the shaking.", "r²SCAN": 15.6, "PBEsol": 19.5, "RPBE": 13.8}, {"member": "90°, Σ9 (221)[1-10] symmetric tilt boundary", "note": "In RPBE, the boundary gave way in part before its highest stress, so that is a rearranged structure's, and may depend much on the steps and the shaking.", "r²SCAN": 15.1, "PBEsol": 16.4, "RPBE": 11.4}], "agreement": {"margin": 1.0, "all methods": {"on_each_member's_sign": {"agree": 2, "disagree": 0}, "on_each_pair's_order": {"agree": 0, "disagree": 0, "too_close_to_tell": 1}}, "PBEsol against r²SCAN": {"on_each_member's_sign": {"agree": 2, "disagree": 0}, "on_each_pair's_order": {"agree": 0, "disagree": 0, "too_close_to_tell": 1}, "mean_difference": 2.6, "mean_absolute_difference_as_percent_of_the_mean_size": 16.9, "mean_absolute_difference_in_changes_between_members_as_percent_of_their_mean_size": null}, "RPBE against r²SCAN": {"on_each_member's_sign": {"agree": 2, "disagree": 0}, "on_each_pair's_order": {"agree": 0, "disagree": 0, "too_close_to_tell": 1}, "mean_difference": -2.75, "mean_absolute_difference_as_percent_of_the_mean_size": 17.9, "mean_absolute_difference_in_changes_between_members_as_percent_of_their_mean_size": null}}}, {"quantity": "its change from that of the perfect crystal, or of the weaker grain where they differ, in per cent", "methods_and_checks": ["Plane-wave PAW DFT in VASP 6.6.1 (our patched build, which its runs name), at 0 K, without vibrations or spin–orbit coupling. A periodic bicrystal is stretched along its boundaries' normal, with its width held at the bulk's and no shear strain, and its atoms are relaxed at each step. The strength is the highest normal stress on that path. r²SCAN, PBEsol and RPBE each have a path of their own, on their own lattice and with their own random shaking. The cell is too small for a crack or a dislocation to start locally, so this is an ideal strength, far above a real one. In our tests, other shaking and a finer k-mesh changed 15 strengths of six boundaries by a median 2%, but one by over 10% (Cu with Bi), and moved Cu's stresses before the peak by up to 9% of its strength, and Al's by about 5%. Merely rerunning an Ir boundary that rearranges changed its strength by up to 12%. Doubling the cell's narrow side lowered the strength of Mo's Σ5 (310) by 11%, and made the Σ3 (111) of Mo and W give way sooner too, but didn't change that of NiAl's Σ5 (310). A second code, our DFT code, with the unstretched cell's height and shear relaxed, gave seven r²SCAN strengths from 5% lower to 0.5% higher. Ideal strengths of grain boundaries have no lab check, as real ones fail from flaws at far lower stresses."], "members": [{"member": "0°, Σ9 (114)[1-10] symmetric tilt boundary", "note": "Of its clean, unstrained form in our DFT code: few or none of the search's random starts led straight to this form, so a lower one may well exist. Of its clean, unstrained form in our DFT code: the grains are distorted even in their middles (an atom's neighbours lie up to 0.14 Å from their places), so the two boundaries interact. In r²SCAN, the boundary left its starting form before its highest stress, as neighbours slid by over 1 Å, so that is a rearranged structure's. In PBEsol and RPBE, the boundary gave way in part before its highest stress, so that is a rearranged structure's, and may depend much on the steps and the shaking.", "r²SCAN": -34.9, "PBEsol": -21.9, "RPBE": -23.8}, {"member": "90°, Σ9 (221)[1-10] symmetric tilt boundary", "note": "In RPBE, the boundary gave way in part before its highest stress, so that is a rearranged structure's, and may depend much on the steps and the shaking.", "r²SCAN": -34.5, "PBEsol": -32.2, "RPBE": -34.7}], "agreement": {"margin": 10.0, "all methods": {"on_each_member's_sign": {"agree": 2, "disagree": 0}, "on_each_pair's_order": {"agree": 0, "disagree": 0, "too_close_to_tell": 1}}, "PBEsol against r²SCAN": {"on_each_member's_sign": {"agree": 2, "disagree": 0}, "on_each_pair's_order": {"agree": 0, "disagree": 0, "too_close_to_tell": 1}, "mean_difference": 7.65, "mean_absolute_difference_as_percent_of_the_mean_size": 22.0, "mean_absolute_difference_in_changes_between_members_as_percent_of_their_mean_size": null}, "RPBE against r²SCAN": {"on_each_member's_sign": {"agree": 2, "disagree": 0}, "on_each_pair's_order": {"agree": 0, "disagree": 0, "too_close_to_tell": 1}, "mean_difference": 5.45, "mean_absolute_difference_as_percent_of_the_mean_size": 16.3, "mean_absolute_difference_in_changes_between_members_as_percent_of_their_mean_size": null}}}]}